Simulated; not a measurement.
{"material": "Fm-3m NiSi₂(110) on C2/c LuNbO₄(010)", "family": "metals on semiconductors and insulators", "design": {"substrate": "LuNbO4", "film": "NiSi2", "fit": 1}, "method": "One abrupt interface between two stoichiometric slabs in vacuum, at 0 K, with the film strained to the substrate. Indices are on the axes of each space group's standard setting. Each crystal was relaxed beforehand in r²SCAN+rVV10 in VASP. The learned potential PET-MAD ranked its faces and endings, and with D3 chose the arrangement, and but for magnetic metals and some other magnets set the film's thinning and inner displacements and each slab's far face, which DFT holds as they are. r²SCAN+rVV10 in our DFT code (PAW, 480 eV, dipole correction) relaxed up to 6 Å on each side of the interface, and the same atoms of each slab alone, for up to three pairs of endings. The values are those of the pair with the highest work of separation less the cost of its two cuts, which is the potential's less what the bare slabs gain in DFT. Band edges are those of the unstrained bulk crystals in HSE06, plus any spin–orbit shift from r²SCAN in VASP, lined up by the atoms' potentials in each slab's middle, and followed to the interface along any field there.", "check_against_measurements": {"summary": "The barriers were compared with published measurements on 249 pairs, whatever face was measured and with a pair's two barriers related by its measured gap, and were 0.45 eV off for electrons and 0.53 for holes (root mean square), with the largest misses on wide gaps. Their differences between two substrates under one metal beat predicting none, though for electrons only narrowly without the gaps of over 5 eV, but those between two metals on one substrate didn't: they were 0.44 eV off against 0.38, though 70% of those measured at 0.2 eV or more had the right sign. The works were compared with those of 62 pairs, mostly from liquid drops on ceramics or glass and then raised by 28% (the median by which the solid metals' calculated surface energies exceed their liquids' measured surface tensions), and were 0.76 J/m² too high on average, most of all on nitrides, SiC and diamond, and their differences were worse than predicting none (1.04 against 0.54 J/m²). The dipole is unchecked. Where two metals' barriers were calculated to differ by 0.65 eV or more, the measured difference was typically a third of that, so a ranking of metals is the calculation's, and may not hold in real contacts. The 25 electron barriers that were calculated at 0.6 eV or less, with 1.5 eV or more for holes, were 0.5 eV too low on average. About a fifth of the library was added after this comparison: most of its magnets, ordered alloys and semimetals, every crystal of over 24 atoms, and those with Pr, Nd or a noble gas. Eleven electron barriers with those metals, seven of them Cr's, were then 0.77 eV off, or 0.43 without Cr on BN, which was 2.2 eV too low. Three more were stopped unfinished.", "properties": {"electron barrier": {"bar": "missed, with an error in a change of substrate of 0.63 eV, against a bar of 0.40 and 1.31 for predicting no change", "least_change_taken_as_resolved": "0.65 eV"}, "hole barrier": {"bar": "missed, with an error in a change of substrate of 0.80 eV, against a bar of 0.40 and 1.71 for predicting no change", "least_change_taken_as_resolved": "0.8 eV"}}, "failed": {"a barrier's change between two metals on one substrate": "an error of 0.44 eV, against a bar of 0.40 and 0.38 for predicting no change", "work of separation": "an error in a change of 1.04 J/m², against a bar of 0.45 and 0.54 for predicting no change"}}, "known_limit": "Against measurements of liquid metals on crystals with a gap, this method's works of separation did worse than predicting no change. They are those of ideal, clean faces, and can be many times the measured ones, above all on diamond, SiC and nitrides. Where our DFT code holds a lanthanide's 4f shell in the core, it uses pslibrary's PAW files with an added f projector. That projector was set by agreement with VASP, so a repeat in VASP isn't wholly independent.", "warnings": ["The 4f electrons of Lu are held in the core, as for a trivalent atom, by pslibrary's PAW files with an added f projector that was set by agreement with VASP.", "Nothing tests how far the two crystals would react in time, or whether this interface could be grown. Other faces, endings or oxygen contents can give very different values."], "caution": "Some of these results are doubtful; see the notes after them.", "substrate": {"formula": "LuNbO4", "space_group": "C2/c", "lattice_lengths_A": [6.954, 10.71, 5.019], "face": "(010)", "cells_in_the_ending": 1, "outer_planes_before_relaxing": "O₂, LuNb at 1.0 Å, O₂ at 1.9 Å, O₂ at 2.6 Å", "on_the_relaxed_bare_face": "each element's outermost atom lies at a depth of 0.0 Å for O, 1.0 Å for Lu and 1.0 Å for Nb", "hse06_gap_eV": 5.2, "r2scan_rvv10_gap_without_spin_orbit_coupling_eV": 4.1, "spin_orbit_coupling_included": true, "bare_ionisation_energy_eV": 8.66, "bare_electron_affinity_eV": 3.46}, "film": {"formula": "NiSi2", "space_group": "Fm-3m", "lattice_lengths_A": [5.375, 5.375, 5.375], "face": "(110)", "cells_in_the_ending": 1, "outer_planes_before_relaxing": "NiSi₂, NiSi₂ at 1.9 Å", "on_the_relaxed_bare_face": "each element's outermost atom lies at a depth of 0.0 Å for Si and 0.1 Å for Ni", "note": "The lattice lengths are the unstrained crystal's, and the bare levels the strained film's.", "bare_work_function_eV": 4.64}, "fit": "4 cells of NiSi₂(110) on 3 of LuNbO₄(010), with [1-10] along [102], in 77.6 Å² and 228 atoms; the film is strained by −1.1% and −4.0% in the plane and +2.5% along its normal", "values": {"electron_barrier_eV": 0.51, "hole_barrier_eV": 4.69, "work_of_separation_J_per_m2": 0.26, "shortest_distance_across_A": 1.87, "interface_dipole_eV": 0.67}, "standard_errors": {"electron_barrier_eV": 0.2, "hole_barrier_eV": 0.2, "interface_dipole_eV": 0.2}, "definitions": {"electron_barrier_eV": "The substrate's conduction edge less the Fermi level.", "hole_barrier_eV": "The Fermi level less the substrate's valence edge.", "work_of_separation_J_per_m2": "The energy to part the interface into two relaxed slabs, with the film still strained.", "shortest_distance_across_A": "The shortest distance between an atom of the substrate and one of the film.", "interface_dipole_eV": "How far joining raises the film's levels against the substrate's, from where a common vacuum level puts them.", "standard_errors": "Rough allowances for tied endings, a field in a slab, charge in r²SCAN's bands or a semimetal's gap on the k-mesh. They aren't statistical, and leave out the method's own error."}, "search": ["the learned potential PET-MAD, with D3's dispersion, relaxed 32 placings, and has a work of separation of 0.44 J/m² for this one", "LuNbO₄ ends, before relaxing and in one cell of its face, in O₂, LuNb at 1.0 Å, O₂ at 1.9 Å, O₂ at 2.6 Å", "NiSi₂ ends, before relaxing and in one cell of its face, in NiSi₂, NiSi₂ at 1.9 Å"], "other_endings": [], "bonding": "shortest distance across 1.87 Å (Si–O, the film's atom first); contacts within 1.17 times their covalent radii and 0.7 Å of both atoms' shortest: Si–O 2.6 per nm² at 1.87–1.90 Å", "structure": {"cell_A": [[5.365, 5.151, 0.0], [-9.692, 5.151, 0.0], [0.0, 0.0, 50.4]], "symbols": "O O Lu Nb O O O O Nb Lu O O O O Lu Nb O O O O Nb Lu O O O O Lu Nb O O O O Nb Lu O O O O Lu Nb O O O O Nb Lu O O O O Lu Nb O O O O Nb Lu O O O O Lu Nb O O O O Nb Lu O O O O Lu Nb O O O O Nb Lu O O O O Lu Nb O O O O Nb Lu O O O O Lu Nb O O O O Nb Lu O O O O Lu Nb O O O O Nb Lu O O O O Lu Nb O O O O Nb Lu O O O O Lu Nb O O O O Nb Lu O O Ni Si Si Ni Si Si Ni Si Si Ni Si Si Ni Si Si Ni Si Si Ni Si Si Ni Si Si Ni Si Si Ni Si Si Ni Si Si Ni Si Si Ni Si Si Ni Si Si Ni Si Si Ni Si Si Ni Si Si Ni Si Si Ni Si Si Ni Si Si Ni Si Si Ni Si Si Ni Si Si Ni Si Si Ni Si Si Ni Si Si Ni Si Si Ni Si Si", "substrate_atoms": 144, "positions_from_the_learned_potential_A": [[-4.54, 9.21, 7.7], [-1.94, 6.26, 7.7], [-3.25, 7.73, 8.69], [-0.91, 5.16, 8.73], [-7.15, 3.91, 9.56], [0.31, 6.4, 9.57], [-2.25, 6.46, 10.37], [-4.24, 9.0, 10.37], [-3.42, 5.15, 11.15], [-0.73, 7.73, 11.38], [0.39, 6.01, 12.26], [-7.23, 4.29, 12.26], [-2.03, 6.86, 13.1], [-4.8, 3.44, 13.1], [-0.91, 5.15, 14.01], [-3.25, 7.73, 14.21], [-4.39, 6.43, 15.05], [-2.1, 9.02, 15.05], [-4.95, 3.87, 15.73], [-1.88, 6.43, 15.73], [-0.74, 7.73, 16.57], [-3.42, 5.15, 16.76], [-1.95, 8.59, 17.67], [-4.54, 6.86, 17.67], [-4.37, 9.43, 18.46], [-2.12, 6.02, 18.46], [-3.25, 7.73, 19.37], [-0.91, 5.15, 19.57], [-7.07, 3.86, 20.4], [0.24, 6.44, 20.4], [-2.27, 6.44, 21.08], [-4.22, 9.01, 21.08], [-3.42, 5.15, 21.92], [-0.74, 7.73, 22.12], [0.39, 6.02, 23.03], [-7.23, 4.28, 23.03], [-2.05, 6.87, 23.91], [-4.8, 3.45, 23.87], [-5.93, 5.15, 24.72], [-3.25, 7.73, 25.01], [-4.47, 6.47, 25.85], [-2.04, 9.0, 25.84], [-4.88, 3.88, 26.56], [-2.01, 6.48, 26.59], [-0.72, 7.72, 27.27], [-3.41, 5.13, 27.5], [-1.75, 8.84, 28.53], [-4.74, 6.66, 28.57], [0.13, 4.06, 7.7], [-6.96, 6.26, 7.7], [1.42, 2.58, 8.69], [-5.93, 5.16, 8.73], [2.89, 3.91, 9.56], [-4.7, 6.4, 9.57], [-7.27, 6.46, 10.37], [0.43, 3.85, 10.37], [-8.44, 5.15, 11.15], [-5.75, 7.73, 11.38], [-4.63, 6.01, 12.26], [2.81, 4.29, 12.26], [-7.05, 6.86, 13.1], [-4.46, 8.59, 13.1], [-5.93, 5.15, 14.01], [1.43, 2.58, 14.21], [0.28, 1.28, 15.05], [2.57, 3.87, 15.05], [-4.61, 9.02, 15.73], [-6.9, 6.43, 15.73], [-5.75, 7.73, 16.57], [-8.44, 5.15, 16.76], [2.73, 3.44, 17.67], [0.13, 1.71, 17.67], [0.3, 4.28, 18.46], [-7.14, 6.02, 18.46], [1.43, 2.58, 19.37], [-5.93, 5.15, 19.57], [2.96, 3.86, 20.4], [-4.78, 6.44, 20.4], [-7.29, 6.44, 21.08], [0.45, 3.86, 21.08], [-8.44, 5.15, 21.92], [-5.75, 7.73, 22.12], [-4.63, 6.02, 23.03], [2.81, 4.28, 23.03], [-7.06, 6.85, 23.88], [-4.45, 8.58, 23.91], [4.1, 5.15, 24.7], [1.42, 2.58, 24.96], [0.22, 1.3, 25.75], [2.68, 3.81, 25.8], [-4.5, 8.99, 26.59], [-7.0, 6.44, 26.58], [-5.78, 7.74, 27.29], [-8.48, 5.2, 27.5], [2.92, 3.62, 28.38], [-0.1, 1.52, 28.35], [-4.89, 4.06, 7.7], [3.07, 6.26, 7.7], [-3.59, 2.58, 8.69], [4.11, 5.16, 8.73], [-2.13, 3.91, 9.56], [-0.03, 1.25, 9.57], [2.77, 6.46, 10.37], [-4.59, 3.85, 10.37], [1.6, 5.15, 11.15], [-1.08, 2.58, 11.38], [0.05, 0.86, 12.26], [-2.21, 4.29, 12.26], [-2.38, 1.71, 13.1], [0.22, 3.44, 13.1], [4.11, 5.15, 14.01], [-3.59, 2.58, 14.21], [0.63, 6.43, 15.05], [-2.44, 3.87, 15.05], [0.07, 3.87, 15.73], [-2.23, 1.28, 15.73], [-1.08, 2.58, 16.57], [1.6, 5.15, 16.76], [-2.29, 3.44, 17.67], [0.48, 6.86, 17.67], [-4.72, 4.28, 18.46], [2.9, 6.02, 18.46], [-3.59, 2.58, 19.37], [4.11, 5.15, 19.57], [-2.06, 3.86, 20.4], [-0.11, 1.29, 20.4], [2.75, 6.44, 21.08], [-4.57, 3.86, 21.08], [1.6, 5.15, 21.92], [-1.08, 2.58, 22.12], [0.04, 0.87, 23.03], [-2.21, 4.28, 23.03], [-2.39, 1.7, 23.86], [0.23, 3.45, 23.86], [-0.91, 5.15, 24.7], [-3.59, 2.57, 24.95], [0.51, 6.5, 25.79], [-2.41, 3.86, 25.75], [0.18, 3.86, 26.52], [-2.36, 1.3, 26.52], [-1.1, 2.59, 27.26], [1.6, 5.15, 27.49], [-2.1, 3.65, 28.35], [0.29, 6.69, 28.36], [1.22, 2.95, 42.6], [-8.86, 5.79, 42.7], [-7.26, 3.97, 42.7], [-8.06, 4.88, 40.62], [-5.82, 5.2, 40.77], [-7.63, 7.13, 40.77], [1.22, 2.94, 38.78], [-8.92, 5.85, 38.78], [-7.21, 3.9, 38.78], [-8.06, 4.88, 36.86], [-5.81, 5.19, 36.86], [2.06, 1.98, 36.86], [1.21, 2.95, 34.94], [-8.92, 5.85, 34.95], [-7.21, 3.91, 34.9], [-8.08, 4.9, 33.11], [-5.83, 5.22, 32.93], [-7.61, 7.11, 32.95], [1.21, 2.93, 31.14], [-8.81, 5.7, 31.01], [-7.17, 3.84, 30.31], [-4.96, 4.24, 42.6], [0.01, 7.08, 42.7], [1.61, 5.26, 42.7], [0.81, 6.16, 40.62], [-2.31, 1.34, 40.77], [-4.12, 3.27, 40.77], [-4.97, 4.23, 38.78], [-0.05, 7.14, 38.78], [1.66, 5.19, 38.78], [0.81, 6.16, 36.86], [-2.31, 1.33, 36.86], [-4.13, 3.27, 36.86], [-4.97, 4.23, 34.96], [-0.05, 7.14, 34.94], [1.65, 5.2, 34.94], [0.79, 6.17, 33.08], [-2.32, 1.34, 32.96], [-4.17, 3.32, 32.92], [-4.99, 4.29, 31.06], [-0.05, 7.12, 31.07], [1.6, 5.25, 31.01], [3.91, 5.52, 42.6], [-6.18, 8.37, 42.7], [-4.57, 6.54, 42.7], [-5.38, 7.45, 40.62], [-3.13, 7.78, 40.77], [-4.94, 9.7, 40.77], [3.9, 5.52, 38.78], [-6.23, 8.42, 38.78], [-4.53, 6.48, 38.78], [-5.38, 7.45, 36.86], [-3.13, 7.77, 36.86], [4.74, 4.56, 36.86], [3.89, 5.53, 34.94], [-6.24, 8.43, 34.97], [-4.52, 6.48, 34.92], [-5.4, 7.48, 33.17], [-3.15, 7.79, 32.92], [-4.93, 9.69, 32.95], [3.9, 5.51, 31.14], [-6.15, 8.31, 31.09], [-4.61, 6.56, 30.37], [-2.28, 6.81, 42.6], [-2.68, 4.51, 42.7], [-1.07, 2.68, 42.7], [-1.88, 3.59, 40.62], [0.37, 3.91, 40.77], [-1.44, 5.84, 40.77], [-2.29, 6.81, 38.78], [-2.73, 4.56, 38.78], [-1.02, 2.62, 38.78], [-1.88, 3.59, 36.86], [0.37, 3.91, 36.86], [-1.44, 5.85, 36.86], [-2.29, 6.81, 34.96], [-2.74, 4.57, 34.95], [-1.03, 2.62, 34.95], [-1.9, 3.6, 33.13], [0.36, 3.91, 32.96], [-1.49, 5.88, 32.93], [-2.36, 6.81, 31.06], [-2.7, 4.51, 31.06], [-1.08, 2.67, 31.08]], "relaxed_positions_A": [[-4.54, 9.21, 7.7], [-1.94, 6.26, 7.7], [-3.25, 7.73, 8.69], [-0.91, 5.16, 8.73], [-7.15, 3.91, 9.56], [0.31, 6.4, 9.57], [-2.25, 6.46, 10.37], [-4.24, 9.0, 10.37], [-3.42, 5.15, 11.15], [-0.73, 7.73, 11.38], [0.39, 6.01, 12.26], [-7.23, 4.29, 12.26], [-2.03, 6.86, 13.1], [-4.8, 3.44, 13.1], [-0.91, 5.15, 14.01], [-3.25, 7.73, 14.21], [-4.39, 6.43, 15.05], [-2.1, 9.02, 15.05], [-4.95, 3.87, 15.73], [-1.88, 6.43, 15.73], [-0.74, 7.73, 16.57], [-3.42, 5.15, 16.76], [-1.95, 8.59, 17.67], [-4.54, 6.86, 17.67], [-4.37, 9.43, 18.46], [-2.12, 6.02, 18.46], [-3.25, 7.73, 19.37], [-0.91, 5.15, 19.57], [-7.07, 3.86, 20.4], [0.24, 6.44, 20.4], [-2.27, 6.44, 21.08], [-4.22, 9.01, 21.08], [-3.42, 5.15, 21.92], [-0.74, 7.73, 22.12], [0.39, 6.02, 23.03], [-7.23, 4.28, 23.03], [-2.03, 6.86, 23.86], [-4.82, 3.46, 23.83], [-5.93, 5.15, 24.74], [-3.25, 7.73, 24.97], [-4.44, 6.45, 25.79], [-2.06, 9.01, 25.78], [-4.9, 3.88, 26.53], [-1.98, 6.46, 26.56], [-0.73, 7.73, 27.31], [-3.42, 5.14, 27.49], [-1.8, 8.86, 28.47], [-4.74, 6.68, 28.5], [0.13, 4.06, 7.7], [-6.96, 6.26, 7.7], [1.42, 2.58, 8.69], [-5.93, 5.16, 8.73], [2.89, 3.91, 9.56], [-4.7, 6.4, 9.57], [-7.27, 6.46, 10.37], [0.43, 3.85, 10.37], [-8.44, 5.15, 11.15], [-5.75, 7.73, 11.38], [-4.63, 6.01, 12.26], [2.81, 4.29, 12.26], [-7.05, 6.86, 13.1], [-4.46, 8.59, 13.1], [-5.93, 5.15, 14.01], [1.43, 2.58, 14.21], [0.28, 1.28, 15.05], [2.57, 3.87, 15.05], [-4.61, 9.02, 15.73], [-6.9, 6.43, 15.73], [-5.75, 7.73, 16.57], [-8.44, 5.15, 16.76], [2.73, 3.44, 17.67], [0.13, 1.71, 17.67], [0.3, 4.28, 18.46], [-7.14, 6.02, 18.46], [1.43, 2.58, 19.37], [-5.93, 5.15, 19.57], [2.96, 3.86, 20.4], [-4.78, 6.44, 20.4], [-7.29, 6.44, 21.08], [0.45, 3.86, 21.08], [-8.44, 5.15, 21.92], [-5.75, 7.73, 22.12], [-4.63, 6.02, 23.03], [2.81, 4.28, 23.03], [-7.04, 6.85, 23.83], [-4.46, 8.59, 23.86], [4.11, 5.15, 24.71], [1.43, 2.58, 24.91], [0.25, 1.28, 25.7], [2.64, 3.84, 25.73], [-4.53, 9.02, 26.52], [-6.98, 6.43, 26.51], [-5.78, 7.74, 27.28], [-8.48, 5.2, 27.43], [2.88, 3.62, 28.33], [-0.06, 1.54, 28.29], [-4.89, 4.06, 7.7], [3.07, 6.26, 7.7], [-3.59, 2.58, 8.69], [4.11, 5.16, 8.73], [-2.13, 3.91, 9.56], [-0.03, 1.25, 9.57], [2.77, 6.46, 10.37], [-4.59, 3.85, 10.37], [1.6, 5.15, 11.15], [-1.08, 2.58, 11.38], [0.05, 0.86, 12.26], [-2.21, 4.29, 12.26], [-2.38, 1.71, 13.1], [0.22, 3.44, 13.1], [4.11, 5.15, 14.01], [-3.59, 2.58, 14.21], [0.63, 6.43, 15.05], [-2.44, 3.87, 15.05], [0.07, 3.87, 15.73], [-2.23, 1.28, 15.73], [-1.08, 2.58, 16.57], [1.6, 5.15, 16.76], [-2.29, 3.44, 17.67], [0.48, 6.86, 17.67], [-4.72, 4.28, 18.46], [2.9, 6.02, 18.46], [-3.59, 2.58, 19.37], [4.11, 5.15, 19.57], [-2.06, 3.86, 20.4], [-0.11, 1.29, 20.4], [2.75, 6.44, 21.08], [-4.57, 3.86, 21.08], [1.6, 5.15, 21.92], [-1.08, 2.58, 22.12], [0.04, 0.87, 23.03], [-2.21, 4.28, 23.03], [-2.38, 1.7, 23.82], [0.21, 3.46, 23.81], [-0.91, 5.15, 24.72], [-3.59, 2.58, 24.92], [0.55, 6.48, 25.73], [-2.44, 3.89, 25.71], [0.15, 3.88, 26.46], [-2.33, 1.28, 26.46], [-1.09, 2.59, 27.24], [1.6, 5.15, 27.42], [-2.12, 3.64, 28.29], [0.33, 6.68, 28.29], [1.24, 2.94, 42.56], [-8.85, 5.79, 42.67], [-7.24, 3.96, 42.67], [-8.05, 4.87, 40.58], [-5.8, 5.19, 40.74], [-7.61, 7.12, 40.73], [1.23, 2.94, 38.75], [-8.9, 5.84, 38.75], [-7.2, 3.9, 38.74], [-8.05, 4.87, 36.83], [-5.8, 5.19, 36.83], [2.07, 1.98, 36.83], [1.22, 2.96, 34.88], [-8.9, 5.85, 34.89], [-7.2, 3.9, 34.86], [-8.05, 4.88, 33.06], [-5.79, 5.21, 32.86], [-7.6, 7.1, 32.88], [1.22, 2.92, 31.06], [-8.78, 5.69, 30.99], [-7.18, 3.82, 30.33], [-4.95, 4.23, 42.56], [0.02, 7.07, 42.67], [1.63, 5.25, 42.67], [0.82, 6.16, 40.58], [-2.3, 1.33, 40.74], [-4.11, 3.26, 40.73], [-4.96, 4.23, 38.75], [-0.03, 7.13, 38.75], [1.67, 5.18, 38.74], [0.82, 6.16, 36.83], [-2.3, 1.32, 36.83], [-4.11, 3.27, 36.83], [-4.96, 4.21, 34.92], [-0.03, 7.12, 34.88], [1.66, 5.2, 34.87], [0.79, 6.17, 33.01], [-2.31, 1.34, 32.89], [-4.17, 3.31, 32.86], [-4.99, 4.28, 30.96], [-0.05, 7.13, 31.01], [1.62, 5.23, 30.95], [3.92, 5.52, 42.56], [-6.17, 8.36, 42.67], [-4.56, 6.54, 42.67], [-5.37, 7.44, 40.58], [-3.12, 7.77, 40.74], [-4.93, 9.7, 40.73], [3.91, 5.51, 38.75], [-6.22, 8.42, 38.75], [-4.51, 6.47, 38.74], [-5.37, 7.44, 36.83], [-3.12, 7.76, 36.83], [4.76, 4.55, 36.83], [3.9, 5.53, 34.89], [-6.22, 8.43, 34.91], [-4.52, 6.47, 34.87], [-5.38, 7.47, 33.1], [-3.11, 7.78, 32.87], [-4.91, 9.68, 32.88], [3.92, 5.51, 31.06], [-6.14, 8.32, 31.06], [-4.59, 6.53, 30.39], [-2.27, 6.8, 42.56], [-2.66, 4.5, 42.67], [-1.06, 2.67, 42.67], [-1.86, 3.58, 40.58], [0.38, 3.91, 40.74], [-1.43, 5.83, 40.73], [-2.28, 6.8, 38.75], [-2.72, 4.55, 38.75], [-1.01, 2.61, 38.74], [-1.86, 3.58, 36.83], [0.39, 3.9, 36.83], [-1.43, 5.84, 36.83], [-2.27, 6.79, 34.92], [-2.72, 4.56, 34.9], [-1.02, 2.62, 34.89], [-1.9, 3.6, 33.06], [0.36, 3.91, 32.88], [-1.49, 5.87, 32.87], [-2.35, 6.81, 30.98], [-2.7, 4.51, 30.98], [-1.07, 2.66, 31.05]], "largest_force_eV_per_A": 0.055}, "notes_on_the_results": {"warnings": ["The Fermi level has reached r²SCAN's own conduction band, whose carriers hold it back, so the barriers are less sure. The edges are read just behind the relaxed atoms."]}, "run_times": ["structure search with the learned potential PET-MAD and D3 (228 atoms): 459 s on 16 vCPUs (AMD EPYC).", "r²SCAN+rVV10 potentials and edges of a bulk crystal in our DFT code (12 atoms): 8 s on 16 vCPUs (AMD EPYC).", "HSE06 band edges of a bulk crystal in our DFT code (12 atoms): 42 s on 16 vCPUs (AMD EPYC).", "r²SCAN+rVV10 relaxation of a slab in our DFT code, 2 runs (144 to 228 atoms): 622 to 5,833 s each on 16 vCPUs (AMD EPYC).", "r²SCAN+rVV10 single point of a slab in our DFT code (228 atoms): 11,702 s on 60 vCPUs (Intel Xeon).", "r²SCAN+rVV10 single point of a slab in our DFT code (144 atoms): 597 s on 16 vCPUs (AMD EPYC).", "r²SCAN+rVV10 relaxation of a slab in our DFT code (84 atoms): 64 s on 16 vCPUs (AMD EPYC).", "r²SCAN+rVV10 single point of a slab in our DFT code (84 atoms): 106 s on 16 vCPUs (AMD EPYC)."]}